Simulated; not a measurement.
{"material": "amorphous Ge₂₄Ga₁₃S₃₇.₈Te₂₅.₂", "family": "chalcogenide glasses", "design": {"Ge": 24, "As": 0, "Sb": 0, "Si": 0, "Ga": 13, "chalcogens": {"S": 60, "Te": 40}}, "nominal_atomic_percent": {"Ge": 24, "Ga": 13, "S": 37.8, "Te": 25.2}, "method": "One small cell of this glass, which a learned potential quenched from the melt. r²SCAN-D3 in the DFT code relaxed the atoms without spin, in a cell whose volume the potential had set, and HSE06 was run on the result. A gap lies between a cell's highest filled and lowest empty levels at Γ. The gap without tail states leaves about four orbitals per hundred atoms out of each band. The formation energy is from the elements' crystals, with no correction. The quench is many orders of magnitude faster than any real melt's, and the glass has no hydrogen or pores, so a deposited film may be denser or lighter. This composition may crystallise or unmix when it is really melted. In tests r²SCAN-D3 lowered the potential's resting cells by 20 to 75 meV/atom, so the potential's structures are approximate.", "check_against_measurements": "None of these values has been checked against measurements.", "atoms_in_the_cell": {"Ga": 10, "Ge": 19, "S": 30, "Te": 20}, "shows_crystalline_order": false, "formation_energy_ev_per_atom": -0.259, "r2scan_gap_ev": 0.598, "r2scan_gap_without_tail_states_ev": 1.352, "hse06_gap_ev": 0.916, "hse06_gap_without_tail_states_ev": 1.757, "relaxation": {"converged": true, "steps": 37, "energy_change_ev": -3.577, "largest_force_left_ev_per_angstrom": 0.046}, "structure_from_the_learned_potential": {"cubic_cell_side_angstrom": 13.106, "positions_angstrom": {"Ga": [[12.986, 11.401, 1.309], [9.786, 12.64, 0.948], [12.084, 1.427, 3.237], [6.98, 8.983, 1.919], [0.408, 6.722, 12.298], [1.039, 12.167, 4.73], [5.141, 2.076, 2.075], [7.11, 5.597, 0.708], [6.841, 11.955, 2.351], [3.548, 5.842, 7.342]], "Ge": [[6.734, 1.161, 10.739], [6.916, 8.178, 11.54], [3.57, 7.643, 10.564], [0.764, 7.984, 3.757], [7.142, 12.824, 7.993], [4.169, 0.887, 11.121], [8.714, 2.934, 1.32], [0.698, 4.371, 6.191], [10.317, 6.649, 6.469], [0.24, 4.52, 2.185], [7.173, 6.703, 4.631], [4.742, 4.445, 4.874], [8.72, 1.922, 3.754], [4.287, 0.199, 5.769], [0.446, 9.9, 10.828], [7.887, 3.114, 7.629], [2.689, 13.071, 7.855], [12.154, 12.517, 7.674], [4.04, 9.663, 3.835]], "S": [[12.227, 8.146, 11.056], [5.108, 10.411, 1.772], [4.325, 6.635, 5.31], [4.108, 3.642, 6.828], [8.265, 8.805, 0.057], [7.597, 12.222, 10.085], [0.203, 1.115, 5.082], [1.189, 11.444, 6.99], [6.501, 3.228, 0.597], [5.997, 1.646, 8.448], [4.908, 9.179, 11.549], [12.883, 10.747, 3.491], [3.178, 12.207, 3.954], [10.162, 0.053, 3.228], [11.466, 3.584, 3.182], [4.776, 6.371, 9.178], [3.693, 3.436, 3.195], [1.176, 5.507, 4.132], [2.677, 6.52, 12.245], [8.068, 10.357, 3.347], [6.453, 0.8, 3.578], [6.089, 6.885, 2.333], [2.652, 8.359, 2.498], [6.957, 4.354, 4.555], [3.501, 12.244, 9.816], [7.632, 12.688, 0.385], [1.317, 6.113, 7.534], [9.233, 5.124, 1.236], [11.013, 10.881, 0.342], [6.64, 5.986, 11.643]], "Te": [[1.836, 10.433, 12.959], [10.307, 5.514, 10.556], [10.547, 1.742, 12.791], [3.735, 0.417, 0.556], [1.15, 1.977, 8.606], [8.032, 6.753, 7.837], [8.211, 9.023, 9.42], [2.819, 3.046, 10.531], [0.348, 0.907, 1.05], [12.369, 7.014, 1.568], [8.933, 2.991, 10.182], [9.856, 7.029, 3.997], [11.148, 4.242, 6.846], [5.772, 11.221, 6.551], [12.675, 4.404, 11.381], [12.064, 8.482, 7.169], [2.09, 9.059, 9.014], [10.457, 10.648, 6.677], [12.022, 11.933, 10.312], [9.107, 0.809, 6.697]]}}, "structure_relaxed_by_dft": {"cubic_cell_side_angstrom": 13.106, "positions_angstrom": {"Ga": [[12.973, 11.249, 1.306], [9.845, 12.352, 0.936], [12.014, 1.158, 3.171], [7.061, 8.773, 1.867], [0.584, 6.582, 12.432], [1.206, 12.099, 4.738], [5.206, 2.166, 1.869], [7.182, 5.327, 0.647], [6.973, 11.678, 2.203], [3.331, 5.958, 7.284]], "Ge": [[6.254, 1.692, 10.366], [7.12, 8.015, 11.482], [3.739, 7.551, 10.443], [0.886, 8.342, 3.719], [7.076, 0.309, 7.793], [3.821, 1.292, 11.155], [9.488, 2.871, 1.42], [1.092, 4.07, 6.752], [9.964, 7.058, 6.646], [0.4, 4.291, 2.764], [7.028, 6.438, 4.643], [4.278, 4.424, 4.689], [8.58, 1.819, 3.764], [4.568, 0.493, 5.093], [0.546, 9.657, 10.874], [8.318, 3.703, 7.82], [2.933, 0.304, 7.783], [12.487, 12.536, 7.73], [4.19, 9.844, 3.483]], "S": [[12.34, 7.956, 11.241], [5.265, 10.296, 1.462], [3.73, 6.551, 5.086], [3.362, 3.592, 6.631], [8.386, 8.649, 0.067], [7.479, 12.895, 9.943], [0.337, 1.051, 4.863], [1.427, 11.558, 6.995], [6.633, 3.126, 0.483], [5.799, 2.137, 8.161], [5.203, 9.107, 11.153], [13.006, 10.626, 3.546], [3.265, 12.14, 3.688], [10.056, 13.036, 3.217], [11.286, 3.273, 2.95], [4.83, 6.348, 8.887], [3.525, 3.256, 2.974], [0.156, 5.048, 5.004], [2.862, 6.513, 12.235], [7.995, 10.089, 3.443], [6.388, 0.606, 3.343], [6.25, 6.643, 2.306], [2.556, 8.792, 2.111], [6.458, 4.155, 4.875], [3.346, 12.601, 9.952], [7.74, 12.533, 0.299], [1.196, 5.905, 8.037], [9.491, 5.11, 0.767], [11.039, 10.516, 0.565], [6.613, 5.862, 11.622]], "Te": [[1.989, 10.245, 0.072], [10.012, 5.304, 11.064], [10.942, 1.267, 12.698], [3.863, 0.405, 0.457], [0.599, 1.988, 8.552], [7.727, 8.125, 7.38], [8.882, 8.863, 9.762], [2.43, 3.393, 10.434], [0.253, 0.794, 0.892], [12.647, 6.817, 1.853], [8.828, 2.766, 10.42], [9.647, 5.811, 4.421], [10.754, 5.043, 8.197], [5.69, 11.629, 6.597], [12.72, 4.269, 11.579], [12.028, 8.658, 6.9], [2.286, 9.137, 9.048], [10.599, 10.999, 6.645], [12.468, 11.873, 10.365], [9.277, 1.315, 6.775]]}}, "run_times": ["a learned potential's quench at 0.5 K/ps in LAMMPS, 4 melts to a run, 4 runs (400 to 401 atoms): 5,270 to 5,326 s each on 4 vCPUs (AMD EPYC).", "a learned potential's quench of 6 small cells in LAMMPS (79 atoms): 298 s on 4 vCPUs (Intel Xeon).", "r²SCAN-D3 relaxation, 6 runs (79 to 81 atoms): 78 to 659 s each on 16 vCPUs (AMD EPYC, Intel Xeon).", "r²SCAN-D3 single point, 6 runs (79 to 81 atoms): 8 to 22 s each on 16 vCPUs (AMD EPYC, Intel Xeon).", "HSE06 single point, 6 runs (79 to 81 atoms): 25 to 54 s each on 16 vCPUs (AMD EPYC, Intel Xeon)."]}